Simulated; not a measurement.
{"formula": "Lu2O2(SO4)", "space_group": "C2/c", "property": "orbital make-up of the electronic states", "method": {"name": "r²SCAN, with Löwdin's projections of the states", "program": "our DFT code", "known_error": "In our tests on 61 crystals, our DFT code and VASP agreed within 0.05 eV on a centre and 1 point on a share nine times in ten, but another choice of orbitals often changes a share by 10 to 60% of itself, and typically moves a centre by 0.1 eV, or by 0.3 for an early metal's d and 0.7 for a metal's p."}, "notes": ["Our DFT code projects the states on free atoms' orbitals, made orthogonal by Löwdin's method, and our own script averages over energy, so counts and shares are approximate.", "A shell's centre is the mean energy of the middle 80% of its filled states, over all its element's atoms, and its marks are the means around their 10% and 90% points. Its count includes its share of the bonds, so a formally empty shell has one too.", "What a shell has below the lowest energy that is counted, as in the 2s bands of N, O and F, is left out, so its count can be short.", "Energies are from the valence-band top, and states are counted down to −12 eV. A shell may have gaps between its marks, so its centre is a mean and needn't be a level. Weight in a distant band can pull a mark far out, and the centre too.", "The shares of the highest filled and the lowest empty state are means over any states that are degenerate with them. Those within 0.3 eV can differ, since a flatter band nearby can outweigh that state.", "The rest of the states lies in shells that aren't named, such as most elements' outer s, or in no orbital, as between the atoms. Most metals' empty p shells aren't projected on, so their neighbours' counts and shares take in part of that weight.", "The d shell of Lu is wide enough to take in part of the neighbours' states, so its weight in the filled states can be too high.", "r²SCAN puts Lu's filled 4f levels too high, so their centre is too shallow, and their share of the highest filled states can be too high.", "These states are calculated without spin–orbit coupling, which would split Lu 4f.", "The remaining notes are on the crystal's structure and ground state.", "The gap in r²SCAN is typically 20 to 30% too narrow, by our tests."], "caution": "The crystal's structure or ground state is in some doubt; see the notes after the results.", "values": {"filled_shells": {"Lu 5d": {"electrons_per_atom": 1.2, "centre_eV": -2.77, "lower_mark_eV": -6.8, "upper_mark_eV": -0.8}, "Lu 4f": {"electrons_per_atom": 14.0, "centre_eV": -1.94, "lower_mark_eV": -2.3, "upper_mark_eV": -1.5}, "S 3p": {"electrons_per_atom": 1.2, "centre_eV": -7.26, "lower_mark_eV": -7.9, "upper_mark_eV": -5.2}, "O 2p": {"electrons_per_atom": 4.9, "centre_eV": -3.04, "lower_mark_eV": -7.1, "upper_mark_eV": -0.7}}, "shares_within_0.3_eV_of_the_valence_band_top_percent": {"O 2p": 81, "Lu 4f": 13, "Lu 5d": 3, "the rest": 3}, "shares_within_0.3_eV_of_the_conduction_band_bottom_percent": {"Lu 5d": 82, "O 2p": 4, "S 3p": 2, "the rest": 12}, "shares_of_the_highest_filled_state_percent": {"O 2p": 84, "Lu 4f": 12, "Lu 5d": 2, "the rest": 2}, "shares_of_the_lowest_empty_state_percent": {"Lu 5d": 93, "S 3p": 3, "O 2p": 2, "the rest": 3}}, "structure": {"cell": {"a": 13.087, "b": 4.11, "c": 7.904, "beta": 108.33}, "sites": [["Lu", "8f", 0.173, 0.0108, 0.0847], ["S", "4e", 0, 0.4441, 0.25], ["O", "8f", -0.0002, 0.2294, 0.4015], ["O", "8f", 0.0968, 0.3532, 0.8006], ["O", "8f", 0.2447, 0.4781, 0.6231]], "relaxed_in": "r²SCAN", "starting_structure": "a guess, made by putting other elements into another crystal's structure, and relaxing or resizing it with learned potentials"}, "ground_state": {"method": "r²SCAN", "program": "our DFT code", "energy_above_hull_meV_per_atom": 0, "magnetic_order": "none"}, "notes_on_the_results": {"notes": ["The remaining notes are on the crystal's structure and ground state.", "Learned potentials relaxed some other structures of this formula and put them higher, and DFT didn't calculate them, so one may still be lower."]}, "run_times": {"this_property": ["Our DFT code, r²SCAN single point with density of states (18 atoms, 196 k-points, 1,568-point k-mesh for the density of states): 98 s on 16 vCPUs (Intel Xeon)."]}}